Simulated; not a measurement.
{"formula": "Sc7Fe2Te2", "space_group": "Imm2", "property": "magnetic ground state among collinear orders", "method": {"name": "r²SCAN", "program": "dft", "known_error": "On metals of V to Ni other than oxides and halides in our tests, it told rightly whether a magnet has a net moment or is an antiferromagnet in 82 of 96, made strong magnets' net moments 14% too large on average, and gave moments to 13 of 22 that have no magnetic order. Its competing phases and elements may have used any of our builds. Put on one zero, their energies agreed within 0.13 meV per atom in nine of ten, but about one magnetic run in fifty ended in another state."}, "notes": ["The moments are spins alone, and a site's is that within a sphere whose radius is about 0.4 of its atom's shortest bond.", "A label such as Sc1 counts that element's sites, in the structure's order.", "The values with spin–orbit coupling rest on a further run, with no atom moved and the spins started along c. All the others leave it out.", "Moments that are too large can reverse the polarisation's sign, as they do in iron.", "In our tests r²SCAN made most magnetic metals' net moments too large, a few by over half. A weak moment can be several times too large, and even a large one may not be real."], "caution": "Some of these results are doubtful; see the notes after them.", "structure": {"cell": {"a": 3.758, "b": 14.429, "c": 8.878}, "sites": [["Sc", "2a", 0, 0, 0], ["Sc", "4d", 0, 0.1369, 0.4133], ["Sc", "4d", 0, 0.3125, 0.6335], ["Sc", "4d", 0, 0.3525, 0.2632], ["Fe", "4d", 0, 0.2292, 0.9383], ["Te", "2a", 0, 0, 0.6618], ["Te", "2b", 0, 0.5, 0.7639]], "relaxed_in": "r²SCAN", "starting_structure": "a guess, made by putting other elements into a structure that a learned potential had relaxed, and scaling its cell"}, "values": {"magnetic_order": "ferromagnetic", "kind_of_order_is_decided_in_this_method": true, "net_moment_μB_per_formula_unit": 1.2, "magnetisation_T": 0.058, "site_moments_μB": {"Sc1": 0.05, "Sc2": -0.34, "Sc3": -0.3, "Sc4": -0.25, "Fe": 2.27}, "spin_polarisation_at_fermi_level_percent": -10, "with_spin_orbit": {"sizes_of_spin_moments_μB": {"Sc": {"from": 0.06, "to": 0.33}, "Fe": 2.27}, "net_spin_moment_μB_per_formula_unit": 1.31}, "without_it_on_the_same_k_points": {"sizes_of_spin_moments_μB": {"Sc": {"from": 0.06, "to": 0.33}, "Fe": 2.28}, "net_spin_moment_μB_per_formula_unit": 1.31}, "list_of_orders": [{"order": "parallel spins", "energy_meV_per_magnetic_atom": 0}, {"order": "spins opposed in none of the Fe–Fe pairs at 3.76 Å, half at 4.86 Å and none at 6.61 Å", "energy_meV_per_magnetic_atom": 8.8}, {"order": "spins opposed in none of the Fe–Fe pairs at 3.76 Å, half at 4.86 Å and all at 6.61 Å", "energy_meV_per_magnetic_atom": 9.4}, {"order": "spins opposed in none of the Fe–Fe pairs at 3.76 Å, all at 4.86 Å and none at 6.61 Å", "energy_meV_per_magnetic_atom": 16.6}, {"order": "spins opposed in all of the Fe–Fe pairs at 3.76 Å, half at 4.86 Å and none at 6.61 Å", "energy_meV_per_magnetic_atom": 185}]}, "ground_state": {"method": "r²SCAN", "program": "dft", "energy_above_hull_meV_per_atom": 61}, "notes_on_the_results": {"notes": ["By their coarse meshes of k-points, the list's energies can be several meV off.", "The polarisation is averaged over about 0.1 eV, and is negative since it favours the minority spin.", "The pairs that Te bridges at over 140° are Sc–Te–Sc at 5.62 Å (140°) and 5.68 Å (145°), all parallel. The opposed moments on Sc are too small to count in the order's name, and over 0.5 μB they would make it ferrimagnetic.", "This is the lowest state found from 15 collinear starts. The list's distances and energies, per Fe, are from rougher runs with fewer k-points, on the structure relaxed from parallel spins. With the two compared states relaxed and with the full k-points, the best other state (spins opposed in none of the pairs at 3.76 Å, half at 4.86 Å and all at 6.61 Å) lies 5.7 meV per Fe higher. The list leaves out further states, from +25 up."]}}